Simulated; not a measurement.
{"series": "The Σ3 (55-1)/(117)[1-10] asymmetric tilt boundary in CsCl type crystals", "what_changes": "the crystal", "about": "These values are gathered from the members' own records, and the series may have further members that aren't given here. A pair of members is compared in the methods that have both. The methods disagree on it if two put it in opposite orders, each by more than any stated margin, and it's otherwise too close to tell if one is within that margin. Signs are counted likewise. A percentage is null where the mean size is within the margin. Agreement between methods doesn't show that they're right.", "quantities": [{"quantity": "the boundary's energy, in J/m²", "methods_and_checks": [{"for": ["CoAl"], "about": "DFT at 0 K in the DFT code, on the lowest form that a search with potentials found, but for any that was set aside. The boundary has the crystal's own composition. The parted faces keep the boundary's repeat, with no larger reconstruction, and may keep part of the boundary. A larger repeat or a further search may find a weaker cut. Our energies of conducting compounds' boundaries have no lab check, as we found no usable measurement."}, {"for": ["IrAl", "NiAl", "RhAl", "RuAl"], "about": "DFT at 0 K in the DFT code, on the lowest form that a search with potentials found, but for any that was set aside. r²SCAN relaxed it, and PBEsol and RPBE are single points, scaled to their own bulk volumes. The boundary has the crystal's own composition. The parted faces keep the boundary's repeat, with no larger reconstruction, and may keep part of the boundary. A larger repeat or a further search may find a weaker cut. Our energies of conducting compounds' boundaries have no lab check, as we found no usable measurement."}], "members": [{"member": "CoAl"}, {"member": "IrAl", "note": "Few or none of the search's random starts led straight to this form, so a lower one may well exist.", "r²SCAN": 1.277, "PBEsol": 1.252, "RPBE": 1.08}, {"member": "NiAl", "note": "Few or none of the search's random starts led straight to this form, so a lower one may well exist.", "r²SCAN": 0.751, "PBEsol": 0.682, "RPBE": 0.617}, {"member": "RhAl", "r²SCAN": 1.411, "PBEsol": 1.381, "RPBE": 1.198}, {"member": "RuAl", "r²SCAN": 1.428, "PBEsol": 1.419, "RPBE": 1.273}]}, {"quantity": "the work of separation, in J/m²", "methods_and_checks": [{"for": ["CoAl"], "about": "DFT at 0 K in the DFT code, on the lowest form that a search with potentials found, but for any that was set aside. The boundary has the crystal's own composition. The parted faces keep the boundary's repeat, with no larger reconstruction, and may keep part of the boundary. A larger repeat or a further search may find a weaker cut. Our energies of conducting compounds' boundaries have no lab check, as we found no usable measurement."}, {"for": ["IrAl", "NiAl", "RhAl", "RuAl"], "about": "DFT at 0 K in the DFT code, on the lowest form that a search with potentials found, but for any that was set aside. r²SCAN relaxed it, and PBEsol and RPBE are single points, scaled to their own bulk volumes. The boundary has the crystal's own composition. The parted faces keep the boundary's repeat, with no larger reconstruction, and may keep part of the boundary. A larger repeat or a further search may find a weaker cut. Our energies of conducting compounds' boundaries have no lab check, as we found no usable measurement."}], "members": [{"member": "CoAl"}, {"member": "IrAl", "note": "Few or none of the search's random starts led straight to this form, so a lower one may well exist.", "r²SCAN": 3.76, "PBEsol": 3.94, "RPBE": 3.12}, {"member": "NiAl", "note": "Few or none of the search's random starts led straight to this form, so a lower one may well exist.", "r²SCAN": 3.71, "PBEsol": 3.82, "RPBE": 2.99}, {"member": "RhAl", "r²SCAN": 3.31, "PBEsol": 3.51, "RPBE": 2.71}, {"member": "RuAl", "r²SCAN": 3.63, "PBEsol": 3.9, "RPBE": 3.1}]}, {"quantity": "the excess volume, in Å³/Å²", "methods_and_checks": [{"for": ["CoAl"], "about": "DFT at 0 K in the DFT code, on the lowest form that a search with potentials found, but for any that was set aside. The boundary has the crystal's own composition. The parted faces keep the boundary's repeat, with no larger reconstruction, and may keep part of the boundary. A larger repeat or a further search may find a weaker cut. Our energies of conducting compounds' boundaries have no lab check, as we found no usable measurement."}, {"for": ["IrAl", "NiAl", "RhAl", "RuAl"], "about": "DFT at 0 K in the DFT code, on the lowest form that a search with potentials found, but for any that was set aside. r²SCAN relaxed it, and PBEsol and RPBE are single points, scaled to their own bulk volumes. The boundary has the crystal's own composition. The parted faces keep the boundary's repeat, with no larger reconstruction, and may keep part of the boundary. A larger repeat or a further search may find a weaker cut. Our energies of conducting compounds' boundaries have no lab check, as we found no usable measurement."}], "members": [{"member": "CoAl"}, {"member": "IrAl", "note": "Few or none of the search's random starts led straight to this form, so a lower one may well exist.", "r²SCAN": 0.45}, {"member": "NiAl", "note": "Few or none of the search's random starts led straight to this form, so a lower one may well exist.", "r²SCAN": 0.28}, {"member": "RhAl", "r²SCAN": 0.4}, {"member": "RuAl", "r²SCAN": 0.33}]}]}